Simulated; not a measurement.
{"series": "Thermal ALD from Ni(iPr-dad)2 and Al(CH3)3", "what_changes": "the film or its face", "about": "These values are gathered from the members' own records, and the series may have further members that aren't given here. A pair of members is compared in the methods that have both. The methods disagree on it if two put it in opposite orders, each by more than any stated margin, and it's otherwise too close to tell if one is within that margin. Signs are counted likewise. A percentage is null where the mean size is within the margin. Agreement between methods doesn't show that they're right.", "quantities": [{"quantity": "the lowest temperature at which one dose of the precursor by itself leaves a C atom a nm² in broken ligands, in K", "methods_and_checks": ["Our own mean-field simulations of thermal ALD on one face of the film, every 25 °C from 50 to 650 °C, with rate constants from plane-wave DFT: rev-vdW-DF2's structures and vibrations, and each functional's single points. Doses are 10 Pa of the precursor for 2 s and 100 Pa of each co-reactant for 10 s. optB88-vdW is close kin to rev-vdW-DF2, and RPBE has no dispersion, which can give a molecule a false barrier to landing. The model has only the film's own surface and buries free carbon only where a quantity says so, so it can miss the decomposition that ends a real window. It assumes that by-products never return, so that an uphill cycle can run, that a dose of Si or B limits itself, and that just one layer of a compound film can react in a cycle, and mixes freely. It also assumes that H and a co-reactant's own species don't crowd the precursor's, though in DFT's layers they do. Many windows rest on that, so a note gives rev-vdW-DF2's value with shared crowding where it differs. Each cycle has its own list of steps, whose choice can change a carbon-bearing precursor's growth hundreds of times, and decide whether there is any. A full layer can jam, since a step's products need their whole size in it, which can give a false lack of growth. Growth can be very sensitive to those sizes: making one residue 7% smaller cut one cycle's a hundredfold, and giving fragments that differ only in H their own sizes, in place of one, moved some onsets by over 200 K, in several functionals alike. Growth counts as the film's where it's near its composition, the precursor doesn't go on depositing with its residues, and no one foreign solid stays favoured, with over one atom a nm² of its foreign elements on the face, through all the doses (in unlimited growth, the precursor's) of the last cycle, or of most of the last ones where they swing. One usually is after some dose, so a real film may be impure. Growth doesn't count as self-limited where a longer dose of the precursor, or of a co-reactant with Al or Zn, was found to raise the deposit steeply, to several layers. All four functionals put every checked deposition from a halide, a carbonyl or RuO4 too far uphill, by about half of its enthalpy's mean size, so a lack of growth, or etching, may be false even where they agree. This model missed our pass mark against published processes (70% of each outcome right, and temperatures within 50 K, better than guessing their median and 75% in order). So did an earlier version, whose cases guided its changes. It ran at its own doses, on flat faces, and is fitted to no case, but wasn't built blind to any. Growth counted, self-limited or not, at any temperature that the paper tried, unless one foreign solid stayed favoured. The figures are rev-vdW-DF2's. Its new cases are too few for a pass. Of 6 processes that grew the metal, it grew it in 3, but all of those are just old cases with one more dose. In 6 that grew an oxide or a nitride, it grew no metal, but nothing else either. For 7 precursors, its temperatures of decomposition were a mean 219 K from the published ones (42% of the absolute temperature; +162 K with its sign), or 120 K (23%; +40 K) if their carbon can become graphite, against 85 K for guessing their median. Many of the published ones are only upper bounds, and one is disputed. On the old cases, which are no test of the changes, it grew the metal in 19 of the 24 that did (RPBE in 4, and rev-vdW-DF2 in 2 if every adsorbate crowds every other), and wrongly in 3 of the 11 that didn't. It was off by 78 K (16%; +58 K) in 18 lowest reported temperatures of growth, against 47 K for guessing, and by 267 K (50%; +255 K) in 8 of decomposition, or 126 K (24%; +37 K) with graphite, against 86 K. Temperatures outside 50 to 650 °C count as those ends, and without graphite 9 of the 15 precursors didn't decompose below 650 °C. Most of the processes that grew the metal burn the ligands of Ru, Rh or Ir, and none confirms the model's growth from a chloride, or of a silicide or an aluminide. The model also missed our pass mark on published processes for Co, Cu, Ni, Pt, W and four nitrides, with no silicide or aluminide among them. They were listed beforehand, but the model was then changed after runs on closely related cycles, and a few weren't calculated. In rev-vdW-DF2 it grew the metal in 13 of 15 that did (7 if every adsorbate crowds every other, and 4 in RPBE), though two of those were only a Cu precursor's own decomposition. The count stayed at 13 until more of nitrogen's steps were added, which made it 14, but that came after these results had been seen, so the gain is no test. It grew the metal in just 2 of 12 more that had been set aside as poorer tests. It grew a conducting nitride in 2 of 10 that did, and only from 450 °C. Of 28 that gave an oxide, another nitride or nothing, it wrongly grew the conductor in 11 (4 with that crowding), and nothing in 14. With O₂ or O₃ as the only co-reactant, all 12 processes of Co, Cu, Ni and W really gave oxides, but it gave the metal in 7. It was off by a mean 122 K (23% of the absolute temperature; +89 K with its sign) in 11 lowest reported temperatures of growth, most of all on the nitrides, against 79 K for guessing their median. In 11 temperatures of decomposition, many only bounds and none on Cu or Ni, it was off by 264 K (51%; +264 K), or 135 K (26%; +84 K) with graphite, against 66 K. Those figures count as 650 °C the 2 that didn't grow below that, and the 7 that didn't decompose (1 with graphite)."], "members": [{"member": "NiAl(100)", "note": "None up to 923 K in RPBE. Perhaps lower in rev-vdW-DF2, r²SCAN+rVV10 and optB88-vdW. In RPBE it may lie at a temperature above 673 K whose equations couldn't be integrated. The precursor's carbon has no sink in the model's main runs, so any that stays shuts the face, and limits the growth by assumption. A lack of deposition by the precursor alone, or a window's upper end, is therefore no sign that it's stable. In the other limit, if its carbon can also become graphite with no barrier, which may be too easy, the precursor alone still stops up to 650 °C in rev-vdW-DF2. Other residues, or fragments that don't reach bare C, can still shut the face, so that is no sign of stability either. In r²SCAN+rVV10 the equations couldn't be integrated at some temperatures up to 400 °C, which count as giving no growth.", "rev-vdW-DF2": 323.0, "r²SCAN+rVV10": 323.0, "optB88-vdW": 323.0}, {"member": "NiAl(110)", "note": "None up to 923 K in RPBE. Perhaps lower in rev-vdW-DF2, r²SCAN+rVV10 and optB88-vdW. The precursor's carbon has no sink in the model's main runs, so any that stays shuts the face, and limits the growth by assumption. A lack of deposition by the precursor alone, or a window's upper end, is therefore no sign that it's stable. In the other limit, if its carbon can also become graphite with no barrier, which may be too easy, the precursor alone first goes on depositing at 500 °C in rev-vdW-DF2. Only bare C atoms and chains become graphite, so any other fragments can jam the face, and delay that by over 100 K.", "rev-vdW-DF2": 323.0, "r²SCAN+rVV10": 323.0, "optB88-vdW": 323.0}, {"member": "Ni₂Al₃(10-11)", "note": "None up to 923 K in RPBE. Perhaps lower in optB88-vdW. As the precursor lands, a ligand already lets go of much of its hold on the metal, so its binding includes that, and its first barriers aren't those of the whole molecule. Whether a search finds such a form is partly chance, and can make similar precursors' binding differ by over 2 eV. The precursor's carbon has no sink in the model's main runs, so any that stays shuts the face, and limits the growth by assumption. A lack of deposition by the precursor alone, or a window's upper end, is therefore no sign that it's stable. In the other limit, if its carbon can also become graphite with no barrier, which may be too easy, the precursor alone still stops up to 650 °C in rev-vdW-DF2. Other residues, or fragments that don't reach bare C, can still shut the face, so that is no sign of stability either. Near or below the simulated amounts of C*, DFT's layers rebuild the face or react, so their saturation is unsure, and a real face may go on reacting.", "rev-vdW-DF2": 348.0, "r²SCAN+rVV10": 348.0, "optB88-vdW": 323.0}], "agreement": {"margin": 25.0, "all methods": {"on_each_member's_sign": {"agree": 3, "disagree": 0}, "on_each_pair's_order": {"agree": 0, "disagree": 0, "too_close_to_tell": 3}}, "r²SCAN+rVV10 against rev-vdW-DF2": {"on_each_member's_sign": {"agree": 3, "disagree": 0}, "on_each_pair's_order": {"agree": 0, "disagree": 0, "too_close_to_tell": 3}, "mean_difference": 0.0, "mean_absolute_difference_as_percent_of_the_mean_size": 0.0, "mean_absolute_difference_in_changes_between_members_as_percent_of_their_mean_size": null}, "optB88-vdW against rev-vdW-DF2": {"on_each_member's_sign": {"agree": 3, "disagree": 0}, "on_each_pair's_order": {"agree": 0, "disagree": 0, "too_close_to_tell": 3}, "mean_difference": -8.33, "mean_absolute_difference_as_percent_of_the_mean_size": 2.5, "mean_absolute_difference_in_changes_between_members_as_percent_of_their_mean_size": null}}}, {"quantity": "the width of the film's window of self-limited growth up to 400 °C, in K (25 for each temperature in it)", "methods_and_checks": ["Our own mean-field simulations of thermal ALD on one face of the film, every 25 °C from 50 to 650 °C, with rate constants from plane-wave DFT: rev-vdW-DF2's structures and vibrations, and each functional's single points. Doses are 10 Pa of the precursor for 2 s and 100 Pa of each co-reactant for 10 s. optB88-vdW is close kin to rev-vdW-DF2, and RPBE has no dispersion, which can give a molecule a false barrier to landing. The model has only the film's own surface and buries free carbon only where a quantity says so, so it can miss the decomposition that ends a real window. It assumes that by-products never return, so that an uphill cycle can run, that a dose of Si or B limits itself, and that just one layer of a compound film can react in a cycle, and mixes freely. It also assumes that H and a co-reactant's own species don't crowd the precursor's, though in DFT's layers they do. Many windows rest on that, so a note gives rev-vdW-DF2's value with shared crowding where it differs. Each cycle has its own list of steps, whose choice can change a carbon-bearing precursor's growth hundreds of times, and decide whether there is any. A full layer can jam, since a step's products need their whole size in it, which can give a false lack of growth. Growth can be very sensitive to those sizes: making one residue 7% smaller cut one cycle's a hundredfold, and giving fragments that differ only in H their own sizes, in place of one, moved some onsets by over 200 K, in several functionals alike. Growth counts as the film's where it's near its composition, the precursor doesn't go on depositing with its residues, and no one foreign solid stays favoured, with over one atom a nm² of its foreign elements on the face, through all the doses (in unlimited growth, the precursor's) of the last cycle, or of most of the last ones where they swing. One usually is after some dose, so a real film may be impure. Growth doesn't count as self-limited where a longer dose of the precursor, or of a co-reactant with Al or Zn, was found to raise the deposit steeply, to several layers. All four functionals put every checked deposition from a halide, a carbonyl or RuO4 too far uphill, by about half of its enthalpy's mean size, so a lack of growth, or etching, may be false even where they agree. This model missed our pass mark against published processes (70% of each outcome right, and temperatures within 50 K, better than guessing their median and 75% in order). So did an earlier version, whose cases guided its changes. It ran at its own doses, on flat faces, and is fitted to no case, but wasn't built blind to any. Growth counted, self-limited or not, at any temperature that the paper tried, unless one foreign solid stayed favoured. The figures are rev-vdW-DF2's. Its new cases are too few for a pass. Of 6 processes that grew the metal, it grew it in 3, but all of those are just old cases with one more dose. In 6 that grew an oxide or a nitride, it grew no metal, but nothing else either. For 7 precursors, its temperatures of decomposition were a mean 219 K from the published ones (42% of the absolute temperature; +162 K with its sign), or 120 K (23%; +40 K) if their carbon can become graphite, against 85 K for guessing their median. Many of the published ones are only upper bounds, and one is disputed. On the old cases, which are no test of the changes, it grew the metal in 19 of the 24 that did (RPBE in 4, and rev-vdW-DF2 in 2 if every adsorbate crowds every other), and wrongly in 3 of the 11 that didn't. It was off by 78 K (16%; +58 K) in 18 lowest reported temperatures of growth, against 47 K for guessing, and by 267 K (50%; +255 K) in 8 of decomposition, or 126 K (24%; +37 K) with graphite, against 86 K. Temperatures outside 50 to 650 °C count as those ends, and without graphite 9 of the 15 precursors didn't decompose below 650 °C. Most of the processes that grew the metal burn the ligands of Ru, Rh or Ir, and none confirms the model's growth from a chloride, or of a silicide or an aluminide. The model also missed our pass mark on published processes for Co, Cu, Ni, Pt, W and four nitrides, with no silicide or aluminide among them. They were listed beforehand, but the model was then changed after runs on closely related cycles, and a few weren't calculated. In rev-vdW-DF2 it grew the metal in 13 of 15 that did (7 if every adsorbate crowds every other, and 4 in RPBE), though two of those were only a Cu precursor's own decomposition. The count stayed at 13 until more of nitrogen's steps were added, which made it 14, but that came after these results had been seen, so the gain is no test. It grew the metal in just 2 of 12 more that had been set aside as poorer tests. It grew a conducting nitride in 2 of 10 that did, and only from 450 °C. Of 28 that gave an oxide, another nitride or nothing, it wrongly grew the conductor in 11 (4 with that crowding), and nothing in 14. With O₂ or O₃ as the only co-reactant, all 12 processes of Co, Cu, Ni and W really gave oxides, but it gave the metal in 7. It was off by a mean 122 K (23% of the absolute temperature; +89 K with its sign) in 11 lowest reported temperatures of growth, most of all on the nitrides, against 79 K for guessing their median. In 11 temperatures of decomposition, many only bounds and none on Cu or Ni, it was off by 264 K (51%; +264 K), or 135 K (26%; +84 K) with graphite, against 66 K. Those figures count as 650 °C the 2 that didn't grow below that, and the 7 that didn't decompose (1 with graphite)."], "members": [{"member": "NiAl(100)", "note": "The precursor's carbon has no sink in the model's main runs, so any that stays shuts the face, and limits the growth by assumption. A lack of deposition by the precursor alone, or a window's upper end, is therefore no sign that it's stable. In the other limit, if its carbon can also become graphite with no barrier, which may be too easy, the precursor alone still stops up to 650 °C in rev-vdW-DF2. Other residues, or fragments that don't reach bare C, can still shut the face, so that is no sign of stability either. In r²SCAN+rVV10 the equations couldn't be integrated at some temperatures up to 400 °C, which count as giving no growth.", "rev-vdW-DF2": 0.0, "r²SCAN+rVV10": 0.0, "optB88-vdW": 0.0, "RPBE": 0.0}, {"member": "NiAl(110)", "note": "The precursor's carbon has no sink in the model's main runs, so any that stays shuts the face, and limits the growth by assumption. A lack of deposition by the precursor alone, or a window's upper end, is therefore no sign that it's stable. In the other limit, if its carbon can also become graphite with no barrier, which may be too easy, the precursor alone first goes on depositing at 500 °C in rev-vdW-DF2. Only bare C atoms and chains become graphite, so any other fragments can jam the face, and delay that by over 100 K.", "rev-vdW-DF2": 0.0, "r²SCAN+rVV10": 0.0, "optB88-vdW": 0.0, "RPBE": 0.0}, {"member": "Ni₂Al₃(10-11)", "note": "As the precursor lands, a ligand already lets go of much of its hold on the metal, so its binding includes that, and its first barriers aren't those of the whole molecule. Whether a search finds such a form is partly chance, and can make similar precursors' binding differ by over 2 eV. The precursor's carbon has no sink in the model's main runs, so any that stays shuts the face, and limits the growth by assumption. A lack of deposition by the precursor alone, or a window's upper end, is therefore no sign that it's stable. In the other limit, if its carbon can also become graphite with no barrier, which may be too easy, the precursor alone still stops up to 650 °C in rev-vdW-DF2. Other residues, or fragments that don't reach bare C, can still shut the face, so that is no sign of stability either. In rev-vdW-DF2 at 100 to 200 °C a dose converts or removes nearly all of the main solid in the one layer within reach, so with a deeper reach it might go on. Near or below the simulated amounts of C*, DFT's layers rebuild the face or react, so their saturation is unsure, and a real face may go on reacting.", "rev-vdW-DF2": 0.0, "r²SCAN+rVV10": 0.0, "optB88-vdW": 0.0, "RPBE": 0.0}], "agreement": {"margin": 25.0, "all methods but RPBE": {"on_each_member's_sign": {"agree": 0, "disagree": 0, "too_close_to_tell": 3}, "on_each_pair's_order": {"agree": 0, "disagree": 0, "too_close_to_tell": 3}}, "all methods": {"on_each_member's_sign": {"agree": 0, "disagree": 0, "too_close_to_tell": 3}, "on_each_pair's_order": {"agree": 0, "disagree": 0, "too_close_to_tell": 3}}, "r²SCAN+rVV10 against rev-vdW-DF2": {"on_each_member's_sign": {"agree": 0, "disagree": 0, "too_close_to_tell": 3}, "on_each_pair's_order": {"agree": 0, "disagree": 0, "too_close_to_tell": 3}, "mean_difference": 0.0, "mean_absolute_difference_as_percent_of_the_mean_size": null, "mean_absolute_difference_in_changes_between_members_as_percent_of_their_mean_size": null}, "optB88-vdW against rev-vdW-DF2": {"on_each_member's_sign": {"agree": 0, "disagree": 0, "too_close_to_tell": 3}, "on_each_pair's_order": {"agree": 0, "disagree": 0, "too_close_to_tell": 3}, "mean_difference": 0.0, "mean_absolute_difference_as_percent_of_the_mean_size": null, "mean_absolute_difference_in_changes_between_members_as_percent_of_their_mean_size": null}, "RPBE against rev-vdW-DF2": {"on_each_member's_sign": {"agree": 0, "disagree": 0, "too_close_to_tell": 3}, "on_each_pair's_order": {"agree": 0, "disagree": 0, "too_close_to_tell": 3}, "mean_difference": 0.0, "mean_absolute_difference_as_percent_of_the_mean_size": null, "mean_absolute_difference_in_changes_between_members_as_percent_of_their_mean_size": null}}}]}